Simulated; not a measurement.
{"property": "cleavage", "host": "CaF2", "host_structure": "fluorite-type", "plane": "(1 0 0)", "series": ["The cleavage of fluorite-type CaF2", "The cleavage of fluorite-type crystals on (1 0 0)"], "definition": "The work of separation is the energy to part the crystal at a cut, per unit area, and so is the sum of the two new faces' energies. The rigid one moves the two sides apart with no atom relaxed, and the traction is its slope with the opening. The cut is the one with the lowest relaxed work that was found in the plane's own cell, and the lowest work also counts any wider cell that was searched. Griffith's toughness is the stress intensity at which a sharp mode-I crack on this plane releases the lowest work, by anisotropic elasticity in plane strain. It is given as a range over the directions of the crack's front. It leaves out lattice trapping and plastic flow, so a ductile metal's real toughness is far higher. The z axis is the plane's normal, so a slab's upper face is (1 0 0).", "method": "r²SCAN in VASP 6.6.1 (a patched build), on 18 atoms that are 16.3 Å thick, in a cell of 3.84 × 3.84 Å, with about 12.5 Å of vacuum once they're apart. The learned potential PET-MAD ranked 2 cuts of the plane's own cell, and searched the lowest for other forms, in 34 relaxations from shakes and bursts of heat. It searched 3 doubled cells and the 2×2 one likewise, for reconstructions and stepped cuts, in 4191 more. r²SCAN then relaxed the starts that are listed, and every value and structure here is DFT's. No atom was added or removed, and a reconstruction of a longer period would be missed. Proposed forms in which a layer peels off were left out, since in a metastable crystal they begin another phase. So were clean faces on which the search's heat or hard shakes had put an atom on another element's site, or sunk one metal below another, which takes diffusion. The slab's middle, with 4 of its atoms, was held as in the crystal. The rest was relaxed on 16 k-points, and the energy is on 36 k-points, with Gaussian smearing of 0.07 eV and, where its faces differ, a dipole correction. A relaxation had that only if the slab has a gap and its two vacuum levels differ by over 1 eV. The closed cell has the same points in the plane, and its cut was opened by lengthening its third vector. All values are from plane waves to 600 eV and the PAW datasets Ca_sv_GW and F_GW_new. Stresses were corrected for the basis's Pulay stress. Moments, parallel on each face, were tried on the atoms that lose bonds, in the rigid cut and in any low slab with a gap under 0.6 eV. A magnetic state is given if it's over 4 meV lower, so where moments are just setting in, a traction can be too high by a few per cent of the peak. PBEsol and r²SCAN+rVV10 repeated the key energies, and the traction at r²SCAN's peak, as single points on its structures, strained to their own lattices, but for r²SCAN+rVV10, which is on r²SCAN's. HSE06 repeated the relaxed work on the unstrained structures and 16 k-points, with r²SCAN's change to the finer mesh added. The other functionals had the starting moments of r²SCAN's magnetic states, and tried no others. Bader's charges are from critic2. Neighbours are listed out to 2.87 Å, or to 1.22 times the nearest one's distance if that is more, and gaps are those on the k-mesh. There is no spin–orbit coupling, zero-point motion or temperature.", "known_errors": "On the cases calculated so far, the main method missed its check against published measurements, most of them taken from abstracts or at second hand: Griffith's toughness was off by 31% (0.18 MPa√m) at the median of 37 measured planes of brittle crystals, and too low in 25, and the order was right in 92% of the pairs whose measurements differ by over 30%. The plane of lowest toughness was one that is seen to cleave most readily in 36 of 47 crystals. In a sample of planes, a finer k-mesh or a thicker slab moved the work by under 1%, but by 3% where a face reconstructs deeply. Single points in a second code, our DFT code, on the same structures gave most works within 2%, and all within about 4%. With dispersion a slab still attracts its images: twice the vacuum raised such functionals' works by up to 0.013 J/m², which is 3% of a layered crystal's. A harder search of the wider cells was then added wherever a wider form competes, except in metallic elements, but such a plane may have a still lower one. The traction is that of the cut of the lowest rigid work, and on the learned potential another cut's peak is over 10% lower in 4% of planes.", "doubts": ["Some of these results are doubtful; see the notes after them."], "rigid_work_of_separation_J_per_m2": {"r2SCAN": 2.73, "PBEsol": 2.47, "r2SCAN+rVV10": 3.0}, "relaxed_work_of_separation_J_per_m2": {"r2SCAN": 2.08, "PBEsol": 1.816, "r2SCAN+rVV10": 2.35, "HSE06": 1.768}, "relaxed_work_of_separation_in_a_wider_cell_J_per_m2": {"r2SCAN": 1.907, "PBEsol": 1.645, "r2SCAN+rVV10": 2.2, "HSE06": 1.588}, "agreement_on_the_lowest_work": "The methods span 0.612 J/m², or 33% of their mean size.", "peak_traction_GPa": {"r2SCAN": 19.0, "PBEsol": 17.8, "r2SCAN+rVV10": 20.0}, "agreement_on_the_traction": "The methods span 2.2 GPa, or 12% of their mean size.", "opening_at_the_peak_r2SCAN_ang": 0.6, "Griffith_toughness_r2SCAN_MPa_sqrt_m": [0.494, 0.498], "stiffness_along_the_normal_r2SCAN_GPa": 172, "cut": {"bonds_broken_in_the_cell": "4 Ca–F of 2.35 Å, 6 F–F of 2.72 Å", "outermost_atoms": "1 F on both faces", "shape": "it shares one atomic plane's atoms between the sides", "bonds_broken_per_nm2": 67.7, "rigid_work_per_broken_bond_r2SCAN_eV": 0.25}, "perfect_crystal_r2SCAN": {"space_group": "Fm-3m (225)", "conventional_cell_to_which_the_indices_refer": {"a_ang": 5.435}, "gap_eV": 8.04, "atoms": [{"element": "F", "neighbours_ang": "4 Ca at 2.353, 6 F at 2.717", "bader_charge_e": -0.85}, {"element": "Ca", "neighbours_ang": "8 F at 2.353", "bader_charge_e": 1.69}]}, "rigid_opening_r2SCAN": {"columns": ["opening_ang", "energy_J_per_m2", "traction_GPa", "gap_eV"], "rows": ["0 | 0.0 | 0.0 | 8.04", "0.15 | 0.076 | 9.58 | 7.7", "0.3 | 0.268 | 15.5 | 7.28", "0.45 | 0.523 | 18.3 | 6.91", "0.6 | 0.805 | 19.0 | 6.57", "0.8 | 1.175 | 17.8 | 6.21", "1.05 | 1.581 | 14.6 | 5.9", "1.4 | 2.008 | 9.96 | 5.68", "1.9 | 2.37 | 5.14 | 5.6", "2.6 | 2.599 | 1.96 | 5.62", "3.6 | 2.7 | 0.52 | 5.68", "apart | 2.727 | – | 5.75"]}, "starts_on_the_coarser_mesh_r2SCAN": [{"start": "the rigid cut", "work_J_per_m2": 2.08, "ended": "as the one given"}, {"start": "a shake of the best", "work_J_per_m2": 2.08}, {"start": "the potential's lowest", "cells": 4, "work_J_per_m2": 2.06}, {"start": "a shake of the best", "cells": 4, "work_J_per_m2": 2.06}, {"start": "the potential's lowest", "cells": 2, "cut": "another, which is stepped", "work_J_per_m2": 1.91, "ended": "as the one given"}, {"start": "a shake of the best", "cells": 2, "cut": "another, which is stepped", "work_J_per_m2": 1.91}], "relaxed_slab_r2SCAN": {"slab_gap_eV": 6.9, "ionisation_energy_of_the_highest_filled_level_which_may_be_a_surface_state_eV": 9.02, "outermost_atoms_of_either_face": [{"element": "F", "depth_ang": 0.0, "moved_outwards_ang": -0.25, "moved_sideways_ang": 0.0, "neighbours_ang": "2 Ca at 2.200, 1 F at 2.610", "bader_charge_e": -0.84}, {"element": "Ca", "depth_ang": 1.07, "moved_outwards_ang": 0.03, "moved_sideways_ang": 0.0, "neighbours_ang": "2 F at 2.200, 2 F at 2.254, 2 F at 2.462", "bader_charge_e": 1.68}, {"element": "F", "depth_ang": 2.25, "moved_outwards_ang": 0.21, "moved_sideways_ang": 0.0, "neighbours_ang": "2 Ca at 2.254, 2 Ca at 2.478, 4 F at 2.741, 1 F at 2.859", "bader_charge_e": -0.84}], "structure": {"cell_ang": [[3.843, 0.0, 0.0], [0.0, 3.843, 0.0], [0.0, 0.0, 28.8]], "atoms_ang": ["F -1.922 0.000 6.505", "F -5.765 0.000 9.114", "Ca 1.922 1.922 7.575", "F 0.000 1.922 8.753", "F -3.843 1.922 11.611", "Ca 3.843 3.843 10.318", "F 1.922 3.843 11.745", "F -1.922 3.843 14.402", "Ca 5.765 5.765 13.044", "F 3.843 5.765 14.402", "F 0.000 5.765 17.059", "Ca 7.686 7.686 15.761", "F 5.765 7.686 17.193", "F 1.922 7.686 20.052", "Ca 9.608 9.608 18.487", "F 7.686 9.608 19.691", "F 3.843 9.608 22.300", "Ca 11.529 11.529 21.230"]}}, "slab_in_the_wider_cell_r2SCAN": {"cell": "3.84 × 7.69 Å", "sort": "a stepped cut, which shares the atoms otherwise between the sides", "slab_gap_eV": 6.44, "ionisation_energy_of_the_highest_filled_level_which_may_be_a_surface_state_eV": 8.63, "outermost_atoms_of_either_face": [{"element": "F", "depth_ang": 0.0, "neighbours_ang": "2 Ca at 2.214, 1 F at 2.553", "bader_charge_e": -0.84}, {"element": "Ca", "depth_ang": 1.1, "neighbours_ang": "2 F at 2.214, 2 F at 2.362, 2 F at 2.409", "bader_charge_e": 1.7}, {"element": "F", "depth_ang": 2.46, "neighbours_ang": "2 Ca at 2.322, 1 Ca at 2.363, 1 F at 2.706, 2 F at 2.722", "bader_charge_e": -0.85}, {"element": "F", "depth_ang": 2.47, "neighbours_ang": "2 Ca at 2.322, 1 Ca at 2.361, 1 F at 2.705, 2 F at 2.724", "bader_charge_e": -0.85}], "structure": {"cell_ang": [[0.0, 3.843, 0.0], [-7.686, 0.0, 0.0], [0.0, 0.0, 28.8]], "atoms_ang": ["F 1.925 -0.001 7.754", "F -5.751 -0.001 5.201", "F 3.855 -1.922 7.667", "F 0.000 1.921 7.665", "Ca 1.929 -1.922 6.300", "Ca 7.764 -3.844 8.966", "F 1.923 -3.844 10.381", "F -3.846 -1.922 10.372", "F 5.767 -3.844 10.144", "F 0.004 -1.922 10.370", "Ca 3.770 -3.844 8.969", "Ca 9.607 -5.765 11.709", "F 3.842 -5.765 13.044", "F -1.923 -3.844 13.044", "F 7.685 -5.765 13.044", "F 1.920 -3.844 13.044", "Ca 5.765 -5.765 11.655", "Ca 11.528 -7.687 14.402", "F 5.763 -7.687 15.761", "F -0.002 -5.765 15.761", "F 9.606 -7.687 15.761", "F 3.842 -5.765 15.761", "Ca 7.685 -7.687 14.402", "Ca 13.448 -9.609 17.149", "F 7.686 -9.609 18.433", "F 1.917 -7.687 18.424", "F 11.522 -9.609 18.434", "F 5.760 -7.687 18.661", "Ca 9.605 -9.609 17.096", "Ca 15.443 -11.530 19.836", "F 9.591 -11.530 23.604", "F 1.915 -11.530 21.051", "F 11.526 -13.452 21.140", "F 7.672 -9.609 21.137", "Ca 11.448 -11.530 19.838", "Ca 17.283 -13.452 22.504"]}}, "notes_on_the_results": {"doubts": ["The wider slab's relaxation reaches its held middle, whose bonds changed by up to 6.7% and whose forces reach 0.3 eV/Å. So a thicker slab may give a lower work."]}, "run_times": ["r²SCAN relaxation of the crystal, in VASP (3 atoms): 102 s on 16 vCPUs (AMD EPYC).", "a search of cuts and their faces on the learned potential PET-MAD (18 atoms): 96 s on 16 vCPUs (AMD EPYC).", "r²SCAN relaxation of a slab, in VASP (18 atoms): 921 s on 16 vCPUs (AMD EPYC).", "r²SCAN relaxation of a slab, from a shake, in VASP (18 atoms): 953 s on 16 vCPUs (AMD EPYC).", "r²SCAN single point of the closed cell, in VASP, 2 runs (18 atoms): 78 to 98 s each on 16 vCPUs (AMD EPYC).", "r²SCAN single point of a slab, in VASP, 3 runs (18 atoms): 222 to 542 s each on 16 vCPUs (AMD EPYC, Intel Xeon).", "r²SCAN single point of a partly opened cut, in VASP, 10 runs (18 atoms): 102 to 207 s each on 16 vCPUs (AMD EPYC, Intel Xeon).", "PBEsol relaxation of the crystal, in VASP (3 atoms): 12 s on 16 vCPUs (AMD EPYC).", "PBEsol single point of the closed cell, in VASP (18 atoms): 49 s on 16 vCPUs (AMD EPYC).", "PBEsol single point of a slab, in VASP, 2 runs (18 atoms): 147 to 169 s each on 16 vCPUs (AMD EPYC).", "PBEsol single point of a partly opened cut, in VASP (18 atoms): 72 s on 16 vCPUs (AMD EPYC).", "r²SCAN+rVV10 single point of the closed cell, in VASP (18 atoms): 90 s on 16 vCPUs (AMD EPYC).", "r²SCAN+rVV10 single point of a slab, in VASP, 2 runs (18 atoms): 293 to 407 s each on 16 vCPUs (AMD EPYC, Intel Xeon).", "r²SCAN+rVV10 single point of a partly opened cut, in VASP (18 atoms): 161 s on 16 vCPUs (AMD EPYC).", "HSE06 single point of the closed cell, in VASP (18 atoms): 845 s on 32 vCPUs (Intel Xeon).", "HSE06 single point of a slab, in VASP, 3 runs (18 to 36 atoms): 1,648 to 8,031 s each on 32 vCPUs (AMD EPYC).", "a search of faces in a wider cell on the learned potential PET-MAD, 10 runs (36 to 72 atoms): 769 to 10,633 s each on 16 vCPUs (AMD EPYC, Intel Xeon).", "r²SCAN relaxation of a slab, in VASP, 5 runs (36 to 72 atoms): 882 to 5,624 s each on 32 vCPUs (AMD EPYC).", "r²SCAN relaxation of a slab, from a shake, in VASP, 2 runs (36 to 72 atoms): 1,072 to 6,353 s each on 32 vCPUs (AMD EPYC, Intel Xeon).", "r²SCAN single point of a slab, in VASP, 4 runs (36 atoms): 432 to 682 s each on 32 vCPUs (AMD EPYC, Intel Xeon).", "PBEsol single point of a slab, in VASP, 2 runs (36 atoms): 251 to 388 s each on 32 vCPUs (AMD EPYC).", "r²SCAN+rVV10 single point of a slab, in VASP, 2 runs (36 atoms): 624 to 762 s each on 32 vCPUs (AMD EPYC).", "r²SCAN phonons and stiffness of the unstrained crystal, in VASP (24 atoms): 452 s on 32 vCPUs (AMD EPYC)."]}